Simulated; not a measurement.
{"property": "local vibrational modes of a defect", "host": "wurtzite AlN", "formula": "AlN", "defect": "Li on a site of Al paired with Si on a site of Al", "symbol": "Li_Al–Si_Al", "charge": "-1", "space_group_of_the_host": "P6_3mc", "series": ["Local modes of Si on a site of Al paired with another defect, in wurtzite AlN", "Local modes of Li_Al–Si_Al in wurtzite AlN, by charge", "Local modes of Li_Al–Si_Al(-1) across hosts"], "method": "Every value is calculated by DFT, and not measured, in the plane-wave PAW program VASP 6.6.1, and is in the meta-GGA r²SCAN unless it's under another method's name. The cell has 72 sites, on the lattice of r²SCAN in our DFT code, with one mean-value k-point, a cutoff of 500 eV and the PAW files Al, Li_sv_GW, N_GW_new and Si. Its charge has a uniform background, and its forces no correction for that. Each run began with a rough one in PBEsol, from neutral atoms, whose mismatch in charge can set off a BRMIX warning there. The form and spin that it starts from were the lowest at this charge in HSE06, in a search of many sites, shapes and spins in our DFT code, on an earlier build, in which this charge is stable for some Fermi levels. That leaves out states whose carrier spreads into the host's bands. Such a search misses a lower form in about 4% of cases. r²SCAN relaxed that start, and moved the light atom (Si#1) by ±0.02 Å along three axes. The other force constants began as the perfect supercell's in r²SCAN, with guessed springs for new bonds. Those that a local mode needs were then calculated, by further moves along it, until at least 95% of it lay along calculated moves. That analysis is by our own code. To compare methods, the screened hybrid HSE06 and the GGAs PBEsol and RPBE were each set to relax the defect in that cell, and to move it there along the highest of those modes, up to three (only the highest of a degenerate set), allowing for a small change in their shape. All keep that one lattice. Each method's own would change its values. There is no dispersion term, spin–orbit coupling, temperature or zero-point expansion of the lattice.", "lab_check": "For modes of heavier atoms, r²SCAN passed a check against 45 measured lines in semiconductors, with none in an oxide. It found no mode for one. Its harmonic values of the rest were 2.0% off on average and 9% at worst, and its changes between defects in one host were 8% off, with the right sign in 269 of the 270 that were over 3%. HSE06 was about 2% off, and PBEsol and RPBE 3 to 4% too low. Over both H and heavier atoms, 45 isotope shifts were 4.6% off. Most of the measured lines were read in abstracts, reviews and tables, and no mode in a gap of the host's bands was among them.", "known_error": "In 95 defects in oxides, nitrides and other crystals with wide gaps, a cell of about twice this size changed local modes by 0.5% on average and 2.6% at most, but for one that relaxed otherwise. A 2×2×2 k-mesh changed those of about 120 defects by 0.2% on average and 3% at most. Harder PAW files at 950 eV changed 115 defects' modes by 0.5% on average and 7% at most. Moving every atom changed three defects' by at most 0.2%. A mode near a band's edge can count as local in one cell and not in another, and one can be missed if it's weakly localised, above all in a gap, or if it lies mostly on a displaced neighbour. Under 1,000 cm⁻¹ HSE06's values, which come from its forces, are now and then rough. ", "definitions": "A local mode here lies outside the perfect crystal's phonon bands (over 1% above their top, or in a gap and 2.5% clear of them), and has at least 30% of its kinetic energy on the light atoms and their neighbours. The defect's other atoms may have modes of their own, which are given apart, and only where they were calculated and lie over 2% above the bands. The point group is that of the atoms within about 3 Å of the defect, to 0.05 Å. Modes that it makes degenerate are given as one, at their mean, since the cell's shape and its k-points can split them, and can lower the point group too. Wavenumbers are harmonic unless they're called anharmonic, and are for each element's commonest isotope. Whether a mode shows in infrared absorption or Raman scattering isn't calculated. A light atom's force constants and own wavenumbers are with every other atom held, along its three principal axes, and aren't lines of a spectrum. Its quartiles are those of the wavenumbers among which its kinetic energy along that axis is shared once all atoms move. Inside the host's bands these are rough, since they rest mostly on the perfect crystal's force constants, and are no sharp lines. A small v is a vacancy.", "structure_in_r²SCAN": {"shape": "One Li lies on a 4-fold site of Al, with 4 N at 2.01 to 2.10 Å. One Si lies on a 4-fold site of Al, with 4 N at 1.71 to 1.80 Å. Those two atoms are 3.11 Å apart.", "point_group": "C1", "atoms_Å": {"Si#1": "0.000 0.000 0.000", "N#2": "0.103 1.596 -0.596", "N#3": "-1.466 -0.867 -0.553", "N#4": "-0.012 -0.027 1.794", "N#5": "1.454 -0.901 -0.550", "Li#6": "-1.592 2.675 0.011"}, "largest_force_left_eV/Å": 0.009}, "electrons_in_r²SCAN": {"net_spin_μB": 0, "least_gap_within_one_spin_at_the_k_point_eV": 5.12, "energies_of_other_net_spins_above_it_unrelaxed_eV": {"2 μB": 5.32}}, "top_of_the_host's_phonon_bands_in_r²SCAN": "898 cm⁻¹, from the force constants of a perfect cell of 160 sites. Those lack the long-range field of the longest longitudinal optical waves, which may lie higher, or in a gap. Without that field a gap among the optical bands can also close, and a mode in it then isn't listed.", "local_modes": [{"r²SCAN_wavenumber_cm⁻¹": 931, "degeneracy": 1, "lies": "4% above the host's phonon bands, but so near them that the longest longitudinal optical waves, which the cell lacks, may reach it", "motion": "It mainly stretches N#2–Si#1.", "shares_of_its_kinetic_energy": {"N#2": 0.6, "Si#1": 0.2}, "moves_for_a_longest_of_1": {"Si#1": "-0.05 -0.38 0.14", "N#2": "0.20 0.91 -0.35", "N#4": "0.02 0.05 0.03", "N#5": "0.07 0.01 -0.03", "Li#6": "-0.05 -0.04 0.02"}, "changes_of_bonds_with_those_moves": {"Si#1–N#2": 1.4, "Si#1–N#3": -0.16, "Si#1–N#4": -0.12}, "isotopes_in_r²SCAN": [{"change": "³⁰Si in place of ²⁸Si at Si#1", "wavenumber_cm⁻¹": 925, "shift_cm⁻¹": -5.9}, {"change": "¹⁵N in place of ¹⁴N at N#2", "wavenumber_cm⁻¹": 913, "shift_cm⁻¹": -17.9}], "by_method_cm⁻¹": {"r²SCAN": 931, "HSE06": 937, "PBEsol": 916, "RPBE": 918}, "methods'_range_as_%_of_their_mean": 2.2}], "light_atoms_in_r²SCAN": [{"atom": "Si#1", "neighbours_Å": {"N#2": 1.707, "N#3": 1.791, "N#4": 1.795, "N#5": 1.797}, "principal_axes": [{"axis": "-0.16 -0.92 0.34", "force_constant_eV/Å²": 38.5, "own_wavenumber_cm⁻¹": 612, "quartiles_cm⁻¹": [350, 490, 820]}, {"axis": "0.78 0.09 0.62", "force_constant_eV/Å²": 29.0, "own_wavenumber_cm⁻¹": 531, "quartiles_cm⁻¹": [310, 450, 690]}, {"axis": "-0.61 0.37 0.71", "force_constant_eV/Å²": 27.7, "own_wavenumber_cm⁻¹": 519, "quartiles_cm⁻¹": [290, 440, 670]}]}], "bonds_by_method_Å": {"Si#1–N#2": {"r²SCAN": 1.707, "HSE06": 1.706, "PBEsol": 1.712, "RPBE": 1.712}}, "host_crystal": {"primitive_cell_Å": ["3.1071 0.0000 0.0000", "-1.5536 2.6908 0.0000", "0.0000 0.0000 4.9789"], "supercell_matrices": {"72 sites": [[-3, -1, -1], [3, 1, -1], [0, -3, 1]]}}, "run_times": ["r²SCAN relaxation, force constants and local modes, in VASP, in the small cell (72 atoms): 1,555 s on 16 vCPUs (AMD EPYC).", "HSE06 relaxation and displacements, in VASP, in the small cell (72 atoms): 716 s on 16 vCPUs (AMD EPYC).", "PBEsol relaxation and displacements, in VASP, in the small cell (72 atoms): 177 s on 16 vCPUs (AMD EPYC).", "RPBE relaxation and displacements, in VASP, in the small cell (72 atoms): 196 s on 16 vCPUs (AMD EPYC).", "r²SCAN single point at another spin, in VASP, in the small cell (72 atoms): 214 s on 16 vCPUs (AMD EPYC)."]}